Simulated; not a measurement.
{"formula": "BaAl2(P2O7)2", "space_group": "P-1", "property": "elastic stiffness", "method": {"name": "r²SCAN, from the stresses under strains of about 1% with the atoms relaxed, at 0 K", "program": "dft", "known_error": "In our tests of r²SCAN on semiconductors and insulators without moments, the bulk modulus was typically 6% from the measured one (167 crystals), and the shear modulus 4%, mostly too high (57)."}, "notes": ["The constants are the independent ones, in Voigt's notation, with x along a and y in the plane of a and b.", "The first three moduli are a polycrystal's, as Hill's means of Reuss's and Voigt's bounds, and they give the sound speeds and the Debye temperature. The hydrostatic bulk modulus is a single crystal's, in the limit of zero pressure. The minimum conductivity is Cahill's estimate of what vibrations alone would carry in the same solid fully disordered, at high temperature, and isn't the crystal's.", "An elastically stable crystal can still have unstable vibrations.", "The remaining notes are on the crystal's structure and ground state.", "The gap in r²SCAN is typically 20 to 30% too narrow, by our tests."], "structure": {"cell": {"a": 6.041, "b": 6.088, "c": 7.778, "alpha": 96.59, "beta": 102.3, "gamma": 104.67}, "sites": [["Ba", "1a", 0, 0, 0], ["Al", "2i", 0.3775, 0.6907, 0.2293], ["P", "2i", 0.1808, 0.4648, 0.8073], ["P", "2i", 0.4881, 0.2444, 0.3372], ["O", "2i", 0.0747, 0.6762, 0.2627], ["O", "2i", 0.2259, 0.6382, 0.9772], ["O", "2i", 0.2464, 0.6144, 0.6593], ["O", "2i", 0.3238, 0.3692, 0.2371], ["O", "2i", 0.3328, 0.3001, 0.8288], ["O", "2i", 0.4293, 0.0077, 0.2225], ["O", "2i", 0.4789, 0.2409, 0.5271]], "relaxed_in": "r²SCAN", "starting_structure": "a guess, made by putting other elements into another crystal's structure, and relaxing or resizing it with learned potentials"}, "values": {"bulk_modulus_GPa": 70.2, "shear_modulus_GPa": 59.3, "young_modulus_GPa": 139, "poisson_ratio": 0.17, "elastically_stable": true, "elastic_constants_GPa": {"C11": 171, "C12": 49.0, "C13": 21.0, "C22": 184, "C23": 20.9, "C33": 122, "C44": 62.0, "C55": 51.5, "C66": 60.5, "C14": 0.0, "C15": 8.9, "C16": -1.6, "C24": 8.4, "C25": -0.8, "C26": -19.4, "C34": 3.8, "C35": -4.4, "C36": -10.9, "C45": 0.8, "C46": -1.2, "C56": -2.7}, "density_g_per_cm3": 3.36, "hydrostatic_bulk_modulus_GPa": 67.1, "bulk_modulus_bounds_GPa": [67.1, 73.3], "shear_modulus_bounds_GPa": [58.1, 60.6], "universal_anisotropy_index": 0.31, "bulk_over_shear_modulus": 1.18, "young_moduli_along_x_y_z_GPa": [153, 162, 116], "linear_compressibilities_along_x_y_z_per_TPa": [3.88, 3.9, 7.1], "longitudinal_sound_speed_km_per_s": 6.66, "transverse_sound_speed_km_per_s": 4.2, "mean_sound_speed_km_per_s": 4.62, "debye_temperature_K": 590, "minimum_lattice_thermal_conductivity_W_per_m_K": 1.5}, "ground_state": {"method": "r²SCAN", "program": "dft", "energy_above_hull_meV_per_atom": 0, "magnetic_order": "none"}, "run_times": {"this_property": ["r²SCAN relaxation in a fixed cell for the elastic constants, 13 runs (21 atoms, 80 k-points): from 13 s (1 step) to 41 s (5 steps) on 16 vCPUs (AMD EPYC), summing to 5.4 min."]}}